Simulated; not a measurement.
{"formula": "Zr3Ti2Ni3", "space_group": "P6_3/mcm", "property": "Bader charges", "method": {"name": "r²SCAN, with Bader's analysis of the density", "program": "our DFT code", "known_error": "In our tests on over 100 crystals, our DFT code's and VASP's mean charges of an element differed by 0.01 e in the median, and by about 0.3 e at most, in perchlorates, where our DFT code's match a calculation with all the electrons."}, "notes": ["A Bader charge is not an oxidation state: in a salt it's usually smaller, and in an alloy it also counts how the atoms share the space.", "Our own script averages the atoms' charges, and gives any maximum of the density on a bond between two like atoms of a non-metal or metalloid to those atoms.", "Electrons between the atoms, as in an electride, count as an atom's unless the density has a maximum there."], "caution": "The crystal's structure or ground state is in some doubt; see the notes after the results.", "structure": {"cell": {"a": 7.861, "c": 4.949}, "sites": [["Zr", "6g", 0.2565, 0, 0.25], ["Ti", "4d", "1/3", "2/3", 0], ["Ni", "6g", 0.5889, 0, 0.25]], "relaxed_in": "r²SCAN", "starting_structure": "a guess, made by putting other elements into another crystal's structure, and relaxing or resizing it with learned potentials"}, "values": {"mean_charges_e": {"Zr": 1.13, "Ti": 1.03, "Ni": -1.82}, "mean_basin_volumes_Å3": {"Zr": 17.0, "Ti": 11.2, "Ni": 19.7}}, "ground_state": {"method": "r²SCAN", "program": "our DFT code", "energy_above_hull_meV_per_atom": 24, "magnetic_order": "antiferromagnetic"}, "notes_on_the_results": {"notes": ["The remaining notes are on the crystal's structure and ground state.", "DFT often gives a metal weak moments that the real one lacks, so this one's may not be real."]}, "run_times": {"this_property": ["Our DFT code, r²SCAN single point with Bader charges (32 atoms, 245 k-points, spin-polarised): 4.3 min on 16 vCPUs (AMD EPYC)."]}}